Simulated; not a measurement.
{"subject": "Diffusion of Ti along the Σ5 (310)[001] symmetric tilt boundary of Ir (fcc)", "series": ["Solutes and the host's own atoms diffusing along the Σ5 (310)[001] symmetric tilt boundary of Ir (fcc), in which the moving element changes", "Diffusion of Ti along grain boundaries of Ir (fcc), in which the boundary changes", "Diffusion of Ti along the Σ5 (310)[001] symmetric tilt boundary of metals, in which the host changes"], "method": "Plane-wave PAW r²SCAN, at a cutoff of 570 eV, with no spin–orbit coupling, zero-point energy, tunnelling or entropy. The periodic cell has 176 sites and one defect, 9.8 Å from its images. Its size is fixed, as are the atoms at its second boundary, 13.8 Å away. The perfect crystal's cell has 108 sites, and meshes that are about as dense. A learned potential proposed the defect's forms and the hops between them, some of several atoms at once, within about 4.5 Å of the boundary. An optimiser of ours then relaxed on r²SCAN's forces the forms that might be lowest, and the forms and saddles of the lowest routes, aiming at 0.03 eV/Å, on 4 k-points and with a Gaussian smearing of 0.25 eV. Those runs had no spin. It passed by those of the host's hops that the potential, corrected by the case's DFT results, put about 0.3 eV or more under their route's top. Hops in which atoms pass from site to site in a ring round the cell were left out. Each relaxed hop was traced from end to end, in steps that move no atom by more than about 1 Å, so a short one may have no points but its ends and its top. No frequencies were calculated. Each energy is a single point on 23 k-points, with a search for lower electronic states, extrapolated from a smearing of 0.15 eV. There the program solves a few k-points and interpolates to the rest, and the search's trials take a coarser mesh. The other methods are such single points on r²SCAN's deciding structures, on 23 k-points, scaled to their own volume of Ir: PBEsol (330 eV, lengths × 0.9959) and RPBE (330 eV, lengths × 1.011). Lengths, charges and moments are r²SCAN's. A route is a chain of hops that carries Ti on without end, at least partly along the named direction, and its migration barrier is its highest point over that defect's lowest form. A guest and its vacancy or extra atom travel together, within about half the cell's width, so routes on which they part are left out. Each activation energy counts from the lowest state in its own cell, so where the boundary binds the mover it can have a higher one than the crystal and still carry more. An activation energy adds the cost of forming that defect from the lowest state of Ti in the same cell, with the host's atoms taken from or given to the perfect crystal.", "known_errors": "In random cases without a gap, a second search, twice as hard and on another potential, changed the easiest direction's value by 0.03 eV on average (2% of the mean value), and by over 0.1 eV in 4 of 32, and the other direction's by 0.02 eV on average (1% of the mean value), and by over 0.1 eV in 3 of 32. In tests, mostly of metals' grain boundaries, a new search in a cell of about twice the area changed the easiest direction's value by 0.15 eV on average (8% of the mean value), and by over 0.1 eV in 7 of 12, and the other direction's by 0.13 eV on average (6% of the mean value), and by over 0.1 eV in 3 of 11. One ordered boundary or interface at 0 K isn't a real one, which is more disordered and has many routes.", "lab_check": "This sort missed its lab check, of activation energies in metals. Differences between guests in one metal were off by 0.41 eV, or 148% of their measured size. Differences between metals' self-diffusion were off by 0.50 eV, or 54% of their measured size. Most guests' measurements are of the triple product, which includes segregation, and were compared with the route's top over the guest in the perfect crystal. The median of three of our higher-energy boundaries stood for a polycrystal. Each was taken in its easiest direction, though a real polycrystal needs the harder ones too.", "clean_boundary": {"method": "r²SCAN", "crystal": "fcc", "sigma": 5, "disorientation_deg": 36.87, "energy_J_m2": 1.66, "excess_volume_A": 0.41, "work_of_separation_J_m2": 5.01, "roomiest_hole_radius_A": 2.13, "roomiest_hole_radius_in_the_bulk_A": 1.92, "repeat_in_coincidence_cells": 1, "found_by": "A search of 1,660 trials on interatomic potentials, ranked by the learned PET-MAD, varied the grains' slide, the boundary's number of atoms and its repeat, at the crystal's composition. r²SCAN relaxed the lowest candidates, and this is the lowest of those that ended soundly, or the simplest that ties with it."}, "doubts": ["Some of these results are doubtful; see the notes after them."], "in_the_perfect_crystal": [{"defect": "Ti on a site", "searched": {"PET-MAD": {"starts": 5, "forms": 1}, "r²SCAN": {"forms": 1}}, "forms": [{"form": "A", "Ti": {"neighbours_A": {"Ir": [2.7, 2.7, 2.7, 2.7, 2.7, 2.71, 2.71, 2.71, 2.71, 2.71, 2.71, 2.71]}, "next_atom_beyond_those_A": 3.83, "Voronoi_volume_A3": 14.0, "from_the_nearest_Ir_site_A": 0.0, "Bader_charge_e": 1.62}, "over_the_lowest_form_eV": {"r²SCAN": 0.0}}], "lowest_form_over_the_lowest_state_of_Ti_here_eV": {"r²SCAN": 0.0, "PBEsol": 0.0, "RPBE": 0.0}}, {"defect": "Ti in place of Ir, with one Ir vacancy", "searched": {"PET-MAD": {"starts": 20, "forms": 6, "paths": 14}, "r²SCAN": {"forms": 5, "paths": 3, "further_tops_looked_at": 3}}, "forms": [{"form": "A", "Ti": {"neighbours_A": {"Ir": [2.68, 2.68, 2.68, 2.68, 2.71, 2.71, 2.71, 2.72, 2.73, 2.73, 2.73, 2.78]}, "next_atom_beyond_those_A": 3.8, "Voronoi_volume_A3": 14.1, "from_the_nearest_Ir_site_A": 0.05, "Bader_charge_e": 1.63}, "emptiest_Ir_site_before_it_was_emptied": {"neighbours_A": {"Ir": [2.72, 2.72, 2.72, 2.72, 2.72, 2.72, 2.72, 2.72, 2.72, 2.72, 2.72, 2.72]}, "next_atom_beyond_those_A": 3.84, "Voronoi_volume_A3": 14.2}, "nearest_atom_to_that_site_now_A": 2.68, "Ti_to_that_A": 5.38, "over_the_lowest_form_eV": {"r²SCAN": 0.0}}, {"form": "B", "Ti": {"neighbours_A": {"Ir": [2.7, 2.7, 2.7, 2.7, 2.71, 2.71, 2.71, 2.71, 2.71, 2.71, 2.71, 2.71]}, "next_atom_beyond_those_A": 3.83, "Voronoi_volume_A3": 14.0, "from_the_nearest_Ir_site_A": 0.0, "Bader_charge_e": 1.62}, "emptiest_Ir_site_before_it_was_emptied": {"neighbours_A": {"Ir": [2.72, 2.72, 2.72, 2.72, 2.72, 2.72, 2.72, 2.72, 2.72, 2.72, 2.72, 2.72]}, "next_atom_beyond_those_A": 3.84, "Voronoi_volume_A3": 14.2}, "nearest_atom_to_that_site_now_A": 2.66, "Ti_to_that_A": 7.19, "over_the_lowest_form_eV": {"r²SCAN": 0.06}}, {"form": "C", "Ti": {"neighbours_A": {"Ir": [2.7, 2.7, 2.7, 2.7, 2.7, 2.7, 2.7, 2.71, 2.71, 2.71, 2.73, 2.73]}, "next_atom_beyond_those_A": 3.83, "Voronoi_volume_A3": 14.0, "from_the_nearest_Ir_site_A": 0.0, "Bader_charge_e": 1.62}, "emptiest_Ir_site_before_it_was_emptied": {"neighbours_A": {"Ir": [2.72, 2.72, 2.72, 2.72, 2.72, 2.72, 2.72, 2.72, 2.72, 2.72, 2.72, 2.72]}, "next_atom_beyond_those_A": 3.84, "Voronoi_volume_A3": 14.2}, "nearest_atom_to_that_site_now_A": 2.67, "Ti_to_that_A": 4.71, "over_the_lowest_form_eV": {"r²SCAN": 0.2}}, {"form": "D", "Ti": {"neighbours_A": {"Ir": [2.66, 2.66, 2.66, 2.66, 2.69, 2.69, 2.75, 2.75, 2.75, 2.75, 2.79]}, "next_atom_beyond_those_A": 3.73, "Voronoi_volume_A3": 15.3, "from_the_nearest_Ir_site_A": 0.1, "Bader_charge_e": 1.62}, "emptiest_Ir_site_before_it_was_emptied": {"neighbours_A": {"Ir": [2.72, 2.72, 2.72, 2.72, 2.72, 2.72, 2.72, 2.72, 2.72, 2.72, 2.72, 2.72]}, "next_atom_beyond_those_A": 3.84, "Voronoi_volume_A3": 14.2}, "nearest_atom_to_that_site_now_A": 2.62, "Ti_to_that_A": 2.62, "over_the_lowest_form_eV": {"r²SCAN": 0.29}}], "lowest_form_over_the_lowest_state_of_Ti_here_eV": {"r²SCAN": 1.58, "PBEsol": 1.83, "RPBE": 1.5}, "main_hops": [{"hop": 1, "between_forms": ["D", "D"], "atoms_that_move_A": [["Ti", 2.52]], "Ti_at_the_top": {"neighbours_A": {"Ir": [2.44, 2.45, 2.45, 2.45]}, "next_atom_beyond_those_A": 2.96, "Voronoi_volume_A3": 17.6, "Bader_charge_e": 1.63}, "top_over_its_two_ends_eV": {"r²SCAN": [1.57, 1.57]}, "top_over_the_lowest_form_eV": {"r²SCAN": 1.87}}, {"hop": 2, "between_forms": ["A", "C"], "atoms_that_move_A": [["Ir", 2.66]], "Ir_at_the_top": {"neighbours_A": {"Ir": [2.47, 2.49, 2.49, 2.52, 2.88, 2.88, 2.92, 2.93]}, "next_atom_beyond_those_A": 3.58, "Voronoi_volume_A3": 17.7, "Bader_charge_e": 0.09}, "top_over_its_two_ends_eV": {"r²SCAN": [2.79, 2.6]}, "top_over_the_lowest_form_eV": {"r²SCAN": 2.79}}, {"hop": 3, "between_forms": ["C", "D"], "atoms_that_move_A": [["Ir", 2.66]], "Ir_at_the_top": {"neighbours_A": {"Ir": [2.48, 2.49, 2.49, 2.51, 2.85, 2.9, 2.93, 2.97]}, "next_atom_beyond_those_A": 3.52, "Voronoi_volume_A3": 17.7, "Bader_charge_e": 0.06}, "top_over_its_two_ends_eV": {"r²SCAN": [2.66, 2.56]}, "top_over_the_lowest_form_eV": {"r²SCAN": 2.86}}], "lowest_route_in_any_direction": {"hops_in_a_repeat": 7, "repeat_A": 2.72, "highest_hop": 3, "migration_barrier_eV": {"r²SCAN": 2.86, "PBEsol": 2.97, "RPBE": 2.66}}}, {"defect": "Ti as an interstitial, or on a site beside an interstitial Ir atom", "not_calculated": "The learned potential put this defect's forms, and any routes that it found, over 1 eV above another's."}], "at_the_boundary": [{"defect": "Ti on a site", "searched": {"PET-MAD": {"starts": 23, "forms": 7}, "r²SCAN": {"forms": 3}}, "forms": [{"form": "A", "Ti": {"height_A": 3.44, "neighbours_A": {"Ir": [2.61, 2.61, 2.67, 2.69, 2.69, 2.7, 2.73, 2.73, 2.76, 2.77, 2.78, 2.8]}, "next_atom_beyond_those_A": 3.79, "Voronoi_volume_A3": 14.1, "from_the_nearest_Ir_site_A": 0.1, "Bader_charge_e": 1.63}, "over_the_lowest_form_eV": {"r²SCAN": 0.0}}], "lowest_form_over_the_lowest_state_of_Ti_here_eV": {"r²SCAN": 0.0, "PBEsol": 0.0, "RPBE": 0.0}}, {"defect": "Ti in place of Ir, with one Ir vacancy", "searched": {"PET-MAD": {"starts": 169, "forms": 212, "paths": 975}, "r²SCAN": {"forms": 27, "paths": 17, "further_tops_looked_at": 13}}, "forms": [{"form": "A", "Ti": {"height_A": 3.42, "neighbours_A": {"Ir": [2.6, 2.6, 2.67, 2.68, 2.71, 2.71, 2.72, 2.73, 2.79, 2.79, 2.79, 2.8]}, "next_atom_beyond_those_A": 3.83, "Voronoi_volume_A3": 14.1, "from_the_nearest_Ir_site_A": 0.12, "Bader_charge_e": 1.64}, "emptiest_Ir_site_before_it_was_emptied": {"height_A": 1.09, "neighbours_A": {"Ir": [2.72, 2.72, 2.72, 2.74, 2.74, 2.74, 2.77, 2.77, 2.78, 2.78]}, "next_atom_beyond_those_A": 3.46, "Voronoi_volume_A3": 16.6}, "nearest_atom_to_that_site_now_A": 2.69, "Ti_to_that_A": 5.39, "over_the_lowest_form_eV": {"r²SCAN": 0.0}}, {"form": "B", "Ti": {"height_A": 0.7, "neighbours_A": {"Ir": [2.65, 2.66, 2.74, 2.77, 2.79, 2.88, 2.91, 3.01, 3.08, 3.12, 3.18, 3.21, 3.23, 3.24]}, "next_atom_beyond_those_A": 3.82, "Voronoi_volume_A3": 17.3, "from_the_nearest_Ir_site_A": 0.49, "Bader_charge_e": 1.64}, "emptiest_Ir_site_before_it_was_emptied": {"height_A": 4.19, "neighbours_A": {"Ir": [2.68, 2.7, 2.7, 2.7, 2.7, 2.7, 2.71, 2.72, 2.72, 2.73, 2.75, 2.75]}, "next_atom_beyond_those_A": 3.76, "Voronoi_volume_A3": 14.1}, "nearest_atom_to_that_site_now_A": 2.58, "Ti_to_that_A": 5.2, "over_the_lowest_form_eV": {"r²SCAN": 0.07}}, {"form": "C", "Ti": {"height_A": 0.86, "neighbours_A": {"Ir": [2.69, 2.71, 2.76, 2.77, 2.78, 2.8, 2.86, 2.87, 2.89, 3.14]}, "next_atom_beyond_those_A": 3.39, "Voronoi_volume_A3": 17.7, "from_the_nearest_Ir_site_A": 0.26, "Bader_charge_e": 1.63}, "emptiest_Ir_site_before_it_was_emptied": {"height_A": 1.81, "neighbours_A": {"Ir": [2.5, 2.64, 2.65, 2.65, 2.67, 2.68, 2.71, 2.71, 2.74, 2.74]}, "next_atom_beyond_those_A": 3.69, "Voronoi_volume_A3": 14.9}, "nearest_atom_to_that_site_now_A": 2.31, "Ti_to_that_A": 2.82, "over_the_lowest_form_eV": {"r²SCAN": 0.5}}, {"form": "D", "Ti": {"height_A": 2.19, "neighbours_A": {"Ir": [2.53, 2.59, 2.66, 2.67, 2.7, 2.75, 2.77, 2.79, 2.83, 2.86]}, "next_atom_beyond_those_A": 3.3, "Voronoi_volume_A3": 15.9, "from_the_nearest_Ir_site_A": 0.16, "Bader_charge_e": 1.62}, "emptiest_Ir_site_before_it_was_emptied": {"height_A": 2.91, "neighbours_A": {"Ir": [2.66, 2.67, 2.7, 2.7, 2.72, 2.72, 2.73, 2.73, 2.73, 2.73, 2.74, 2.74]}, "next_atom_beyond_those_A": 3.81, "Voronoi_volume_A3": 14.2}, "nearest_atom_to_that_site_now_A": 2.55, "Ti_to_that_A": 2.64, "over_the_lowest_form_eV": {"r²SCAN": 0.56}}, {"form": "E", "Ti": {"height_A": 2.87, "neighbours_A": {"Ir": [2.67, 2.67, 2.67, 2.68, 2.69, 2.69, 2.72, 2.72, 2.72, 2.73, 2.74, 2.77]}, "next_atom_beyond_those_A": 3.83, "Voronoi_volume_A3": 14.0, "from_the_nearest_Ir_site_A": 0.06, "Bader_charge_e": 1.61}, "emptiest_Ir_site_before_it_was_emptied": {"height_A": 1.81, "neighbours_A": {"Ir": [2.5, 2.64, 2.65, 2.65, 2.67, 2.68, 2.71, 2.71, 2.74, 2.74]}, "next_atom_beyond_those_A": 3.69, "Voronoi_volume_A3": 14.9}, "nearest_atom_to_that_site_now_A": 2.29, "Ti_to_that_A": 3.75, "over_the_lowest_form_eV": {"r²SCAN": 0.68}}, {"form": "F", "Ti": {"height_A": 1.71, "neighbours_A": {"Ir": [2.43, 2.61, 2.64, 2.69, 2.7, 2.7, 2.73, 2.74, 2.78]}, "next_atom_beyond_those_A": 3.51, "Voronoi_volume_A3": 16.6, "from_the_nearest_Ir_site_A": 0.12, "Bader_charge_e": 1.6}, "emptiest_Ir_site_before_it_was_emptied": {"height_A": 1.09, "neighbours_A": {"Ir": [2.72, 2.72, 2.72, 2.74, 2.74, 2.74, 2.77, 2.77, 2.78, 2.78]}, "next_atom_beyond_those_A": 3.46, "Voronoi_volume_A3": 16.6}, "nearest_atom_to_that_site_now_A": 2.66, "Ti_to_that_A": 2.66, "over_the_lowest_form_eV": {"r²SCAN": 0.76}}, {"form": "G", "Ti": {"height_A": 2.87, "neighbours_A": {"Ir": [2.59, 2.64, 2.68, 2.68, 2.68, 2.69, 2.71, 2.72, 2.78, 2.78, 2.81]}, "next_atom_beyond_those_A": 3.69, "Voronoi_volume_A3": 15.1, "from_the_nearest_Ir_site_A": 0.12, "Bader_charge_e": 1.61}, "emptiest_Ir_site_before_it_was_emptied": {"height_A": 2.32, "neighbours_A": {"Ir": [2.63, 2.63, 2.7, 2.7, 2.71, 2.71, 2.72, 2.72, 2.72, 2.75, 2.75]}, "next_atom_beyond_those_A": 3.46, "Voronoi_volume_A3": 14.8}, "nearest_atom_to_that_site_now_A": 2.51, "Ti_to_that_A": 2.58, "over_the_lowest_form_eV": {"r²SCAN": 0.93}}, {"form": "H", "Ti": {"height_A": 1.76, "neighbours_A": {"Ir": [2.44, 2.59, 2.63, 2.63, 2.64, 2.7, 2.76, 2.76, 3.11, 3.11]}, "next_atom_beyond_those_A": 3.7, "Voronoi_volume_A3": 16.1, "from_the_nearest_Ir_site_A": 0.1, "Bader_charge_e": 1.61}, "emptiest_Ir_site_before_it_was_emptied": {"height_A": 0.59, "neighbours_A": {"Ir": [2.5, 2.63, 2.63, 2.64, 2.66, 2.77, 2.77, 2.78, 2.78]}, "next_atom_beyond_those_A": 3.26, "Voronoi_volume_A3": 15.4}, "nearest_atom_to_that_site_now_A": 2.04, "Ti_to_that_A": 3.83, "host_atoms_well_off_their_sites": 2, "over_the_lowest_form_eV": {"r²SCAN": 1.26}}, {"form": "I", "Ti": {"height_A": 2.82, "neighbours_A": {"Ir": [2.66, 2.66, 2.66, 2.68, 2.69, 2.69, 2.74, 2.74, 2.75, 2.75, 2.81]}, "next_atom_beyond_those_A": 3.72, "Voronoi_volume_A3": 15.3, "from_the_nearest_Ir_site_A": 0.1, "Bader_charge_e": 1.61}, "emptiest_Ir_site_before_it_was_emptied": {"height_A": 0.59, "neighbours_A": {"Ir": [2.5, 2.63, 2.63, 2.64, 2.66, 2.77, 2.77, 2.78, 2.78]}, "next_atom_beyond_those_A": 3.26, "Voronoi_volume_A3": 15.4}, "nearest_atom_to_that_site_now_A": 2.37, "Ti_to_that_A": 2.56, "over_the_lowest_form_eV": {"r²SCAN": 1.27}}], "lowest_form_over_the_lowest_state_of_Ti_here_eV": {"r²SCAN": 1.38, "PBEsol": 1.65, "RPBE": 1.26}, "main_hops": [{"hop": 1, "between_forms": ["C", "F"], "atoms_that_move_A": [["Ti", 2.74]], "Ti_at_the_top": {"height_A": 1.34, "neighbours_A": {"Ir": [2.33, 2.47, 2.59, 2.75, 2.82, 2.82, 2.94]}, "next_atom_beyond_those_A": 3.31, "Voronoi_volume_A3": 18.5, "Bader_charge_e": 1.6}, "top_over_its_two_ends_eV": {"r²SCAN": [0.93, 0.67]}, "top_over_the_lowest_form_eV": {"r²SCAN": 1.43}}, {"hop": 2, "between_forms": ["H", "F"], "atoms_that_move_A": [["Ir", 2.03], ["Ir", 0.93]], "Ir_at_the_top": {"height_A": 0.57, "neighbours_A": {"Ir": [2.49, 2.55, 2.57, 2.68, 2.73, 2.84, 3.07]}, "next_atom_beyond_those_A": 3.2, "Voronoi_volume_A3": 19.0, "Bader_charge_e": -0.03}, "top_over_its_two_ends_eV": {"r²SCAN": [0.48, 0.98]}, "top_over_the_lowest_form_eV": {"r²SCAN": 1.74}}, {"hop": 3, "between_forms": ["one that isn't listed", "one that isn't listed"], "atoms_that_move_A": [["Ti", 2.67]], "Ti_at_the_top": {"height_A": 1.89, "neighbours_A": {"Ir": [2.41, 2.48, 2.48, 2.55, 2.79, 3.01, 3.02, 3.09]}, "next_atom_beyond_those_A": 3.48, "Voronoi_volume_A3": 18.8, "Bader_charge_e": 1.61}, "top_over_the_lowest_form_eV": {"r²SCAN": 2.02}}, {"hop": 4, "between_forms": ["one that isn't listed", "one that isn't listed"], "atoms_that_move_A": [["Ir", 2.13]], "Ir_at_the_top": {"height_A": 0.62, "neighbours_A": {"Ti": [2.5], "Ir": [2.52, 2.56, 2.66, 2.76, 2.79]}, "next_atom_beyond_those_A": 3.17, "Voronoi_volume_A3": 19.1, "Bader_charge_e": -0.19}, "top_over_the_lowest_form_eV": {"r²SCAN": 2.02}}, {"hop": 5, "between_forms": ["G", "D"], "atoms_that_move_A": [["Ti", 2.53]], "Ti_at_the_top": {"height_A": 2.54, "neighbours_A": {"Ir": [2.37, 2.47, 2.49, 2.58]}, "next_atom_beyond_those_A": 2.84, "Voronoi_volume_A3": 17.7, "Bader_charge_e": 1.61}, "top_over_its_two_ends_eV": {"r²SCAN": [1.11, 1.48]}, "top_over_the_lowest_form_eV": {"r²SCAN": 2.04}}, {"hop": 6, "between_forms": ["I", "E"], "atoms_that_move_A": [["Ir", 2.39]], "Ir_at_the_top": {"height_A": 1.11, "neighbours_A": {"Ir": [2.47, 2.47, 2.47]}, "next_atom_beyond_those_A": 2.9, "Voronoi_volume_A3": 18.7, "Bader_charge_e": -0.03}, "top_over_its_two_ends_eV": {"r²SCAN": [0.82, 1.4]}, "top_over_the_lowest_form_eV": {"r²SCAN": 2.08}}], "lowest_route_along_[001]": {"hops_in_a_repeat": 8, "repeat_A": {"[001]": 3.85, "[1-30]": 0.0}, "highest_hop": 2, "migration_barrier_eV": {"r²SCAN": 1.74, "PBEsol": 1.68, "RPBE": 1.6}}, "lowest_route_along_[1-30]": {"hops_in_a_repeat": 19, "repeat_A": {"[001]": 0.0, "[1-30]": 6.08}, "highest_hop": 6, "migration_barrier_eV": {"r²SCAN": 2.08, "PBEsol": 2.05, "RPBE": 1.94}}}, {"defect": "Ti as an interstitial, or on a site beside an interstitial Ir atom", "searched": {"PET-MAD": {"starts": 138, "forms": 67, "paths": 1486}, "r²SCAN": {"forms": 11, "paths": 12, "further_tops_looked_at": 11}}, "forms": [{"form": "A", "Ti": {"height_A": 2.6, "neighbours_A": {"Ir": [2.73, 2.73, 2.76, 2.79, 2.79, 2.8, 2.8, 2.92, 2.95, 2.95, 3.05, 3.26, 3.27]}, "next_atom_beyond_those_A": 3.76, "Voronoi_volume_A3": 16.9, "from_the_nearest_Ir_site_A": 0.38, "Bader_charge_e": 1.66}, "Ir_atom_farthest_off_a_site": {"height_A": 1.19, "neighbours_A": {"Ir": [2.48, 2.54, 2.55, 2.6, 2.63, 2.71, 2.79, 2.79], "Ti": [2.79]}, "next_atom_beyond_those_A": 3.15, "Voronoi_volume_A3": 15.0, "from_the_nearest_Ir_site_A": 1.51}, "Ti_to_that_A": 2.79, "host_atoms_well_off_their_sites": 4, "over_the_lowest_form_eV": {"r²SCAN": 0.0}}, {"form": "B", "Ti": {"height_A": 0.3, "neighbours_A": {"Ir": [2.5, 2.51, 2.57, 2.78, 2.78, 2.83, 2.87, 2.9, 2.92, 2.95, 3.1]}, "next_atom_beyond_those_A": 3.18, "Voronoi_volume_A3": 15.6, "from_the_nearest_Ir_site_A": 0.99, "Bader_charge_e": 1.62}, "Ir_atom_farthest_off_a_site": {"height_A": 1.17, "neighbours_A": {"Ir": [2.49, 2.55, 2.56, 2.57, 2.61, 2.64, 2.78, 2.88, 2.92, 3.09]}, "next_atom_beyond_those_A": 3.43, "Voronoi_volume_A3": 15.1, "from_the_nearest_Ir_site_A": 1.56}, "Ti_to_that_A": 4.08, "host_atoms_well_off_their_sites": 3, "over_the_lowest_form_eV": {"r²SCAN": 0.24}}, {"form": "C", "Ti": {"height_A": 0.9, "neighbours_A": {"Ir": [2.4, 2.4, 2.46, 2.54, 2.59, 2.6, 2.62, 2.68]}, "next_atom_beyond_those_A": 3.23, "Voronoi_volume_A3": 14.0, "from_the_nearest_Ir_site_A": 1.56, "Bader_charge_e": 1.54}, "host_atoms_well_off_their_sites": 1, "over_the_lowest_form_eV": {"r²SCAN": 0.43}}, {"form": "D", "Ti": {"height_A": 1.26, "neighbours_A": {"Ir": [2.48, 2.51, 2.55, 2.55, 2.62, 2.66, 2.88, 2.89, 2.9, 3.12]}, "next_atom_beyond_those_A": 3.49, "Voronoi_volume_A3": 15.3, "from_the_nearest_Ir_site_A": 1.53, "Bader_charge_e": 1.58}, "host_atoms_well_off_their_sites": 3, "over_the_lowest_form_eV": {"r²SCAN": 0.46}}, {"form": "E", "Ti": {"height_A": 1.73, "neighbours_A": {"Ir": [2.51, 2.63, 2.66, 2.68, 2.68, 2.68, 2.72, 2.74, 2.74, 2.75, 2.77]}, "next_atom_beyond_those_A": 3.56, "Voronoi_volume_A3": 14.5, "from_the_nearest_Ir_site_A": 0.11, "Bader_charge_e": 1.61}, "Ir_atom_farthest_off_a_site": {"height_A": 1.21, "neighbours_A": {"Ir": [2.47, 2.54, 2.55, 2.57, 2.64, 2.66, 2.8, 2.8, 2.92, 3.18]}, "next_atom_beyond_those_A": 3.51, "Voronoi_volume_A3": 15.2, "from_the_nearest_Ir_site_A": 1.48}, "Ti_to_that_A": 4.77, "host_atoms_well_off_their_sites": 4, "over_the_lowest_form_eV": {"r²SCAN": 0.55}}, {"form": "F", "Ti": {"height_A": 1.79, "neighbours_A": {"Ir": [2.41, 2.51, 2.53, 2.56, 2.57, 2.67, 2.68, 2.75, 2.87, 3.07]}, "next_atom_beyond_those_A": 3.49, "Voronoi_volume_A3": 14.4, "from_the_nearest_Ir_site_A": 0.32, "Bader_charge_e": 1.58}, "Ir_atom_farthest_off_a_site": {"height_A": 0.79, "neighbours_A": {"Ti": [2.41], "Ir": [2.44, 2.46, 2.51, 2.61, 2.61, 2.66, 2.79, 2.93, 2.94]}, "next_atom_beyond_those_A": 3.38, "Voronoi_volume_A3": 13.8, "from_the_nearest_Ir_site_A": 1.88}, "Ti_to_that_A": 2.41, "host_atoms_well_off_their_sites": 2, "over_the_lowest_form_eV": {"r²SCAN": 0.67}}], "lowest_form_over_the_lowest_state_of_Ti_here_eV": {"r²SCAN": 1.54, "PBEsol": 1.54, "RPBE": 1.35}, "main_hops": [{"hop": 1, "between_forms": ["F", "D"], "atoms_that_move_A": [["Ir", 1.26], ["Ti", 1.23], ["Ir", 0.82]], "Ti_at_the_top": {"height_A": 1.4, "neighbours_A": {"Ir": [2.43, 2.48, 2.49, 2.53, 2.53, 2.65, 2.83, 2.85, 2.92]}, "next_atom_beyond_those_A": 3.21, "Voronoi_volume_A3": 14.5, "Bader_charge_e": 1.57}, "top_over_its_two_ends_eV": {"r²SCAN": [0.12, 0.33]}, "top_over_the_lowest_form_eV": {"r²SCAN": 0.79}}, {"hop": 2, "between_forms": ["one that isn't listed", "E"], "atoms_that_move_A": [["Ir", 1.44], ["Ir", 1.43], ["Ir", 1.32], ["Ir", 1.27], ["Ir", 1.21]], "Ir_at_the_top": {"height_A": 1.8, "neighbours_A": {"Ir": [2.47, 2.53, 2.59, 2.6, 2.61, 2.7, 2.8, 2.82, 2.86, 3.17]}, "next_atom_beyond_those_A": 3.53, "Voronoi_volume_A3": 15.3, "Bader_charge_e": -0.03}, "top_over_the_lowest_form_eV": {"r²SCAN": 0.95}}, {"hop": 3, "between_forms": ["one that isn't listed", "one that isn't listed"], "atoms_that_move_A": [["Ir", 1.46], ["Ir", 1.37], ["Ir", 1.28]], "Ir_at_the_top": {"height_A": 1.66, "neighbours_A": {"Ir": [2.47, 2.5, 2.52, 2.58, 2.62, 2.72, 2.75, 2.96]}, "next_atom_beyond_those_A": 3.15, "Voronoi_volume_A3": 15.6, "Bader_charge_e": -0.0}, "top_over_the_lowest_form_eV": {"r²SCAN": 0.96}}, {"hop": 4, "between_forms": ["B", "one that isn't listed"], "atoms_that_move_A": [["Ir", 1.32], ["Ir", 1.17], ["Ti", 0.94], ["Ir", 0.87]], "Ti_at_the_top": {"height_A": 0.96, "neighbours_A": {"Ir": [2.6, 2.61, 2.69, 2.72, 2.74, 2.77, 2.77, 2.77, 2.84, 2.88]}, "next_atom_beyond_those_A": 3.34, "Voronoi_volume_A3": 16.1, "Bader_charge_e": 1.62}, "top_over_the_lowest_form_eV": {"r²SCAN": 0.97}}, {"hop": 5, "between_forms": ["one that isn't listed", "one that isn't listed"], "atoms_that_move_A": [["Ir", 1.33], ["Ir", 1.28], ["Ir", 1.14], ["Ir", 0.83]], "Ir_at_the_top": {"height_A": 0.41, "neighbours_A": {"Ir": [2.59, 2.61, 2.67, 2.69, 2.7, 2.83, 2.92, 3.07, 3.09, 3.1, 3.11, 3.12, 3.17]}, "next_atom_beyond_those_A": 3.62, "Voronoi_volume_A3": 16.5, "Bader_charge_e": 0.04}, "top_over_the_lowest_form_eV": {"r²SCAN": 0.97}}, {"hop": 6, "between_forms": ["E", "F"], "atoms_that_move_A": [["Ir", 1.5], ["Ir", 1.48], ["Ir", 1.38], ["Ir", 1.32], ["Ir", 0.94]], "Ir_at_the_top": {"height_A": 1.02, "neighbours_A": {"Ir": [2.48, 2.51, 2.52, 2.53, 2.57, 2.62, 2.62, 2.78, 2.99]}, "next_atom_beyond_those_A": 3.21, "Voronoi_volume_A3": 14.4, "Bader_charge_e": -0.01}, "top_over_its_two_ends_eV": {"r²SCAN": [0.42, 0.3]}, "top_over_the_lowest_form_eV": {"r²SCAN": 0.98}}, {"hop": 7, "between_forms": ["B", "C"], "atoms_that_move_A": [["Ir", 1.7], ["Ir", 1.57], ["Ti", 1.5], ["Ir", 1.42], ["Ir", 1.38]], "Ti_at_the_top": {"height_A": 0.23, "neighbours_A": {"Ir": [2.33, 2.51, 2.51, 2.54, 2.58, 2.58, 2.64, 2.87, 2.91, 2.91]}, "next_atom_beyond_those_A": 3.43, "Voronoi_volume_A3": 13.7, "Bader_charge_e": 1.55}, "top_over_its_two_ends_eV": {"r²SCAN": [0.79, 0.6]}, "top_over_the_lowest_form_eV": {"r²SCAN": 1.03}}], "lowest_route_along_[001]": {"hops_in_a_repeat": 8, "repeat_A": {"[001]": 3.85, "[1-30]": 0.0}, "highest_hop": 6, "migration_barrier_eV": {"r²SCAN": 0.98, "PBEsol": 0.98, "RPBE": 0.92}}, "lowest_route_along_[1-30]": {"hops_in_a_repeat": 10, "repeat_A": {"[001]": 0.0, "[1-30]": 6.08}, "highest_hop": 7, "migration_barrier_eV": {"r²SCAN": 1.03, "PBEsol": 0.99, "RPBE": 0.98}}}], "result": {"in the perfect crystal": {"carried_in_r²SCAN_by": "Ti in place of Ir, with one Ir vacancy", "activation_energy_eV": {"r²SCAN": 4.43, "PBEsol": 4.8, "RPBE": 4.15}}, "along [001]": {"carried_in_r²SCAN_by": "Ti as an interstitial, or on a site beside an interstitial Ir atom", "activation_energy_eV": {"r²SCAN": 2.51, "PBEsol": 2.52, "RPBE": 2.27}}, "along [1-30]": {"carried_in_r²SCAN_by": "Ti as an interstitial, or on a site beside an interstitial Ir atom", "activation_energy_eV": {"r²SCAN": 2.56, "PBEsol": 2.53, "RPBE": 2.33}}, "segregation_energy_eV_negative_if_bound": {"r²SCAN": -0.24, "PBEsol": -0.22, "RPBE": -0.21}, "easiest_top_over_the_lowest_state_in_the_perfect_crystal_eV": {"r²SCAN": 2.27, "PBEsol": 2.3, "RPBE": 2.06}, "easiest_direction_less_the_perfect_crystal_eV": {"r²SCAN": -1.92, "PBEsol": -2.28, "RPBE": -1.89}, "agreement": "The methods agree on the sign. In r²SCAN, PBEsol and RPBE the activation energy is lower along the boundary. They span 0.39 eV, or 17% of the largest.", "with_the_segregation_energy_counted": {"about": "That difference plus the segregation energy is the change in the activation energy of the flux of Ti, while it's dilute and in equilibrium with the perfect crystal. A strongly bound one soon fills its sites, and then gains less.", "easiest_direction_less_the_perfect_crystal_eV": {"r²SCAN": -2.16, "PBEsol": -2.5, "RPBE": -2.1}, "agreement": "The methods agree on the sign. In r²SCAN, PBEsol and RPBE that flux has a lower activation energy along the boundary. They span 0.40 eV, or 16% of the largest."}, "log10_rates": {"about": "The common logarithm of (kT/h) exp(−E/kT), per second, with that activation energy as E. The prefactor is assumed, and entropies and correlation are left out, so it may be off by a few powers of ten.", "at_100_C": {"easiest direction": {"r²SCAN": -21.0, "PBEsol": -21.1, "RPBE": -17.8, "spread": 3.3}, "perfect crystal": {"r²SCAN": -46.9, "PBEsol": -51.9, "RPBE": -43.2, "spread": 8.7}}, "at_400_C": {"easiest direction": {"r²SCAN": -5.6, "PBEsol": -5.7, "RPBE": -3.8, "spread": 1.9}, "perfect crystal": {"r²SCAN": -20.0, "PBEsol": -22.8, "RPBE": -17.9, "spread": 4.9}}}}, "structures": {"of": "Ti as an interstitial, or on a site beside an interstitial Ir atom, at the boundary, relaxed in r²SCAN", "cell_A": [[7.69, 6.0794, 0.0], [-7.69, 6.0794, 0.0], [0.0, 0.0, 27.5599]], "boundary_at_z_A": 13.78, "symbols": "Ir Ir Ir Ir Ir Ir Ir Ir Ir Ir Ir Ir Ir Ir Ir Ir Ir Ir Ir Ir Ir Ir Ir Ir Ir Ir Ir Ir Ir Ir Ir Ir Ir Ir Ir Ir Ir Ir Ir Ir Ir Ir Ir Ir Ir Ir Ir Ir Ir Ir Ir Ir Ir Ir Ir Ir Ir Ir Ir Ir Ir Ir Ir Ir Ir Ir Ir Ir Ir Ir Ir Ir Ir Ir Ir Ir Ir Ir Ir Ir Ir Ir Ir Ir Ir Ir Ir Ir Ir Ir Ir Ir Ir Ir Ir Ir Ir Ir Ir Ir Ir Ir Ir Ir Ir Ir Ir Ir Ir Ir Ir Ir Ir Ir Ir Ir Ir Ir Ir Ir Ir Ir Ir Ir Ir Ir Ir Ir Ir Ir Ir Ir Ir Ir Ir Ir Ir Ir Ir Ir Ir Ir Ir Ir Ir Ir Ir Ir Ir Ir Ir Ir Ir Ir Ir Ir Ir Ir Ir Ir Ir Ir Ir Ir Ir Ir Ir Ir Ir Ir Ir Ir Ir Ir Ir Ir Ti", "lowest_form_A": [[-0.96, 8.61, 0.59], [-2.88, 6.67, 1.09], [-0.96, 10.94, 1.81], [-0.96, 7.9, 25.75], [-2.88, 9.71, 26.47], [-0.96, 11.64, 26.97], [2.88, 2.53, 0.59], [0.96, 0.59, 1.09], [2.88, 4.87, 1.81], [2.88, 1.83, 25.75], [0.96, 3.63, 26.47], [2.88, 5.57, 26.97], [2.88, 8.61, 0.59], [0.96, 6.67, 1.09], [2.88, 10.94, 1.81], [2.88, 7.9, 25.75], [0.96, 9.71, 26.47], [2.88, 11.64, 26.97], [6.73, 8.61, 0.59], [4.81, 6.67, 1.09], [6.73, 10.94, 1.81], [6.73, 7.9, 25.75], [4.81, 9.71, 26.47], [6.73, 11.64, 26.97], [-2.88, 9.1, 2.31], [-0.96, 7.3, 2.9], [-2.88, 11.53, 3.54], [-0.96, 9.72, 4.18], [-2.88, 7.9, 4.75], [-0.95, 12.15, 5.34], [-2.89, 10.33, 5.96], [-0.97, 8.48, 6.59], [-2.88, 6.69, 7.17], [-0.96, 10.93, 7.76], [-2.89, 9.1, 8.44], [-1.0, 7.3, 9.06], [-2.89, 11.52, 9.53], [-0.95, 9.72, 10.14], [-4.24, 10.1, 12.59], [-0.97, 6.08, 11.44], [-0.96, 7.88, 13.81], [-2.89, 6.26, 13.23], [-2.89, 9.65, 14.61], [-0.97, 11.57, 14.89], [-2.89, 7.26, 15.61], [-0.9, 9.14, 16.18], [-2.89, 10.96, 16.8], [-0.96, 6.69, 17.36], [-2.88, 8.52, 18.01], [-0.96, 10.33, 18.59], [-2.89, 6.08, 19.16], [-0.96, 7.89, 19.78], [-2.88, 9.74, 20.41], [-0.96, 11.54, 21.0], [-2.88, 7.29, 21.6], [-0.96, 9.11, 22.22], [-2.88, 10.94, 22.82], [-0.96, 6.67, 23.38], [-2.88, 8.49, 24.03], [-0.96, 10.34, 24.66], [-2.88, 12.14, 25.26], [0.96, 3.02, 2.3], [2.88, 1.22, 2.9], [0.96, 5.45, 3.53], [2.88, 3.64, 4.18], [0.96, 1.82, 4.73], [2.87, 6.08, 5.34], [0.96, 4.25, 5.95], [2.89, 2.41, 6.59], [0.96, 0.61, 7.14], [2.88, 4.85, 7.76], [0.96, 3.03, 8.38], [2.92, 1.22, 9.06], [0.92, 5.48, 9.54], [2.87, 3.64, 10.14], [0.99, 1.77, 10.83], [2.89, 0.0, 11.44], [0.91, 4.19, 11.92], [2.88, 1.8, 13.81], [0.84, 0.38, 13.18], [0.9, 3.59, 14.38], [2.88, 5.49, 14.89], [0.94, 1.22, 15.57], [2.82, 3.06, 16.18], [0.96, 4.86, 16.74], [2.88, 0.61, 17.36], [0.94, 2.43, 18.0], [2.88, 4.25, 18.59], [0.94, -0.0, 19.18], [2.88, 1.81, 19.78], [0.96, 3.66, 20.41], [2.89, 5.46, 21.0], [0.96, 1.22, 21.6], [2.88, 3.03, 22.22], [0.96, 4.86, 22.82], [2.88, 0.6, 23.38], [0.96, 2.41, 24.03], [2.88, 4.26, 24.66], [0.96, 6.06, 25.25], [0.96, 9.1, 2.3], [2.88, 7.3, 2.9], [0.96, 11.53, 3.53], [2.88, 9.71, 4.16], [0.96, 7.9, 4.73], [2.89, 12.15, 5.34], [0.96, 10.33, 5.95], [2.88, 8.5, 6.55], [0.96, 6.69, 7.14], [2.9, 10.93, 7.78], [0.96, 9.11, 8.38], [2.86, 7.29, 8.95], [1.0, 11.56, 9.54], [2.88, 9.7, 10.18], [0.92, 7.85, 10.83], [2.86, 6.14, 11.31], [1.0, 10.27, 11.92], [2.88, 8.48, 12.64], [1.08, 6.46, 13.18], [1.02, 9.67, 14.38], [2.88, 11.52, 14.92], [0.97, 7.3, 15.57], [2.89, 9.11, 16.13], [0.96, 10.94, 16.74], [2.89, 6.69, 17.36], [0.98, 8.51, 18.0], [2.89, 10.32, 18.56], [0.97, 6.08, 19.18], [2.89, 7.89, 19.79], [0.96, 9.74, 20.41], [2.88, 11.53, 20.97], [0.96, 7.29, 21.6], [2.89, 9.11, 22.22], [0.96, 10.94, 22.82], [2.88, 6.68, 23.39], [0.96, 8.49, 24.03], [2.88, 10.34, 24.66], [0.96, 12.14, 25.25], [4.81, 9.1, 2.3], [6.73, 7.3, 2.9], [4.8, 11.53, 3.52], [6.72, 9.71, 4.16], [4.8, 7.9, 4.74], [6.72, 12.15, 5.34], [4.8, 10.34, 5.95], [6.74, 8.5, 6.55], [4.8, 6.7, 7.16], [6.71, 10.93, 7.78], [4.8, 9.11, 8.37], [6.74, 7.28, 8.95], [4.8, 11.58, 9.61], [6.73, 9.7, 10.18], [4.8, 7.82, 10.8], [6.74, 6.14, 11.31], [4.8, 10.22, 11.88], [6.73, 8.48, 12.64], [4.8, 6.41, 13.12], [4.8, 9.62, 14.34], [6.73, 11.52, 14.92], [4.8, 7.28, 15.55], [6.71, 9.11, 16.13], [4.8, 10.91, 16.72], [6.72, 6.69, 17.36], [4.8, 8.5, 17.97], [6.72, 10.32, 18.56], [4.8, 6.08, 19.2], [6.72, 7.89, 19.79], [4.8, 9.73, 20.4], [6.73, 11.53, 20.97], [4.8, 7.3, 21.62], [6.73, 9.11, 22.22], [4.81, 10.94, 22.81], [6.73, 6.68, 23.4], [4.81, 8.49, 24.04], [6.73, 10.34, 24.66], [4.81, 12.14, 25.25], [-1.53, 10.1, 12.59], [-2.89, 8.11, 11.18]], "top_of_the_easiest_route_A": [[-0.96, 8.61, 0.59], [-2.88, 6.67, 1.09], [-0.96, 10.94, 1.81], [-0.96, 7.9, 25.75], [-2.88, 9.71, 26.47], [-0.96, 11.64, 26.97], [2.88, 2.53, 0.59], [0.96, 0.59, 1.09], [2.88, 4.87, 1.81], [2.88, 1.83, 25.75], [0.96, 3.63, 26.47], [2.88, 5.57, 26.97], [2.88, 8.61, 0.59], [0.96, 6.67, 1.09], [2.88, 10.94, 1.81], [2.88, 7.9, 25.75], [0.96, 9.71, 26.47], [2.88, 11.64, 26.97], [6.73, 8.61, 0.59], [4.81, 6.67, 1.09], [6.73, 10.94, 1.81], [6.73, 7.9, 25.75], [4.81, 9.71, 26.47], [6.73, 11.64, 26.97], [-2.89, 9.1, 2.31], [-0.97, 7.3, 2.9], [-2.89, 11.54, 3.52], [-0.96, 9.72, 4.17], [-2.89, 7.91, 4.74], [-0.97, 12.16, 5.34], [-2.89, 10.35, 5.94], [-0.98, 8.51, 6.57], [-2.89, 6.7, 7.16], [-0.98, 10.95, 7.76], [-2.88, 9.13, 8.36], [-0.98, 7.29, 8.99], [-2.9, 11.56, 9.58], [-0.98, 9.74, 10.2], [-2.93, 7.94, 10.78], [-0.91, 6.1, 11.4], [-1.21, 7.11, 14.8], [-2.91, 6.61, 13.0], [-2.89, 9.56, 14.42], [-0.95, 11.54, 14.89], [-3.63, 7.12, 15.35], [-0.94, 9.22, 16.23], [-2.88, 10.88, 16.75], [-0.92, 6.68, 17.37], [-2.88, 8.46, 17.96], [-0.95, 10.32, 18.6], [-2.86, 6.07, 19.13], [-0.95, 7.89, 19.79], [-2.88, 9.73, 20.39], [-0.96, 11.53, 21.01], [-2.88, 7.28, 21.59], [-0.95, 9.1, 22.22], [-2.88, 10.93, 22.81], [-0.96, 6.67, 23.38], [-2.88, 8.48, 24.03], [-0.96, 10.33, 24.65], [-2.88, 12.13, 25.25], [0.96, 3.02, 2.31], [2.88, 1.23, 2.9], [0.96, 5.46, 3.53], [2.88, 3.64, 4.17], [0.96, 1.83, 4.74], [2.87, 6.08, 5.34], [0.95, 4.26, 5.96], [2.88, 2.43, 6.58], [0.95, 0.63, 7.16], [2.88, 4.86, 7.78], [0.96, 3.06, 8.41], [2.86, 1.22, 8.99], [0.96, 5.47, 9.58], [2.87, 3.67, 10.24], [0.94, 1.84, 10.82], [2.8, 0.03, 11.43], [-2.91, 10.34, 11.98], [2.87, 2.44, 12.66], [0.86, 0.57, 13.16], [1.05, 3.42, 14.38], [2.88, 5.43, 14.87], [1.02, 1.12, 15.6], [2.86, 3.07, 16.19], [0.95, 4.82, 16.72], [2.84, 0.59, 17.48], [0.94, 2.41, 18.0], [2.88, 4.23, 18.57], [0.94, -0.02, 19.2], [2.88, 1.81, 19.81], [0.95, 3.65, 20.39], [2.88, 5.45, 20.98], [0.96, 1.21, 21.61], [2.88, 3.02, 22.22], [0.96, 4.85, 22.81], [2.88, 0.59, 23.38], [0.96, 2.41, 24.03], [2.88, 4.26, 24.66], [0.96, 6.05, 25.25], [0.96, 9.1, 2.31], [2.88, 7.3, 2.9], [0.96, 11.54, 3.53], [2.88, 9.72, 4.18], [0.96, 7.91, 4.75], [2.88, 12.16, 5.34], [0.96, 10.35, 5.96], [2.88, 8.51, 6.59], [0.95, 6.71, 7.15], [2.87, 10.95, 7.78], [0.93, 9.13, 8.39], [2.87, 7.3, 9.0], [0.93, 11.55, 9.56], [2.87, 9.75, 10.22], [0.94, 7.91, 10.83], [2.88, 6.13, 11.43], [0.92, 10.35, 11.97], [2.88, 8.54, 12.62], [1.0, 6.69, 13.18], [0.88, 9.51, 14.38], [2.84, 11.24, 14.27], [1.15, 7.24, 15.65], [2.89, 9.11, 16.12], [1.02, 10.9, 16.7], [2.92, 6.65, 17.4], [0.98, 8.51, 18.01], [2.91, 10.32, 18.55], [0.96, 6.07, 19.16], [2.9, 7.88, 19.78], [0.98, 9.73, 20.4], [2.9, 11.52, 20.98], [0.97, 7.29, 21.6], [2.89, 9.1, 22.22], [0.97, 10.94, 22.82], [2.89, 6.67, 23.39], [0.97, 8.48, 24.03], [2.89, 10.34, 24.66], [0.96, 12.14, 25.26], [4.81, 9.1, 2.31], [6.73, 7.3, 2.91], [4.8, 11.53, 3.53], [6.72, 9.72, 4.18], [4.8, 7.91, 4.74], [6.72, 12.16, 5.34], [4.8, 10.34, 5.96], [6.72, 8.5, 6.59], [4.79, 6.7, 7.16], [6.72, 10.94, 7.79], [4.77, 9.13, 8.38], [6.72, 7.3, 9.0], [4.79, 11.57, 9.58], [6.74, 9.75, 10.23], [4.82, 7.91, 10.82], [6.68, 6.08, 11.41], [4.81, 10.32, 11.96], [6.72, 8.49, 12.63], [4.78, 6.6, 13.2], [4.74, 9.37, 14.36], [6.71, 10.9, 13.74], [4.82, 7.19, 15.65], [6.74, 9.09, 16.1], [4.83, 10.93, 16.66], [6.75, 6.66, 17.35], [4.82, 8.51, 17.96], [6.72, 10.33, 18.5], [4.84, 6.06, 19.19], [6.73, 7.88, 19.78], [4.81, 9.72, 20.4], [6.73, 11.52, 20.97], [4.81, 7.29, 21.61], [6.73, 9.11, 22.22], [4.81, 10.94, 22.82], [6.73, 6.67, 23.4], [4.81, 8.49, 24.03], [6.73, 10.34, 24.65], [4.81, 12.14, 25.25], [-0.99, 8.59, 12.64], [0.99, 4.3, 12.04]]}, "notes_on_the_results": {"doubts": ["For Ti as an interstitial, or on a site beside an interstitial Ir atom, at the boundary: its highest hop along [1-30] moves 5 atoms at once, by 7.6 Å in all, in a cell only 9.8 Å wide, so its barrier may depend on that width."]}, "run_times": ["search for forms and paths on the learned potential PET-MAD, 28 runs (107 to 177 atoms): 3 to 2,551 s each on 8 vCPUs (AMD EPYC, Intel Xeon).", "search for forms and paths on the learned potential PET-MAD, 2 runs (175 to 177 atoms): 7,939 to 10,380 s each on 16 vCPUs (AMD EPYC).", "force constants on the learned potential PET-MAD, from which DFT's optimiser starts, 29 runs (175 to 177 atoms): 46 to 369 s each on 8 vCPUs (AMD EPYC, Intel Xeon).", "r²SCAN relaxations of forms, paths and saddles in the DFT code, 36 runs (175 to 177 atoms): 13 to 234 s each on one H100.", "r²SCAN single point, with a search for lower electronic states, in the DFT code, 37 runs (107 to 177 atoms): 44 to 85 s each on one H100.", "PBEsol stresses of the perfect crystal, for its lattice, in the DFT code (1 atoms): 5 s on 16 vCPUs (AMD EPYC).", "PBEsol single point, with a search for lower electronic states, in the DFT code, 10 runs (175 to 177 atoms): 28 to 44 s each on one H100.", "RPBE stresses of the perfect crystal, for its lattice, in the DFT code (1 atoms): 5 s on 16 vCPUs (AMD EPYC).", "RPBE single point, with a search for lower electronic states, in the DFT code, 10 runs (175 to 177 atoms): 28 to 34 s each on one H100.", "r²SCAN single point, with a search for lower electronic states, in the DFT code, 2 runs (108 to 176 atoms): 49 to 62 s each on one H200.", "PBEsol single point, with a search for lower electronic states, in the DFT code (176 atoms): 26 s on one H200.", "RPBE single point, with a search for lower electronic states, in the DFT code (176 atoms): 26 s on one H200.", "r²SCAN relaxations of forms, paths and saddles in the DFT code, 10 runs (107 to 108 atoms): 241 to 1,097 s each on 8 vCPUs (AMD EPYC, AMD EPYC 9755).", "PBEsol single point, with a search for lower electronic states, in the DFT code, 5 runs (107 to 108 atoms): 218 to 411 s each on 8 vCPUs (AMD EPYC, AMD EPYC 9755, Intel Xeon).", "RPBE single point, with a search for lower electronic states, in the DFT code, 5 runs (107 to 108 atoms): 221 to 551 s each on 8 vCPUs (AMD EPYC, AMD EPYC 9755, Intel Xeon)."]}